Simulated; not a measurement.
{"property": "nucleation of a metal on a surface: a small cluster, flat against heaped", "metal": "Ti", "atoms": 6, "substrate": "bare α-Al₂O₃(0001)", "series": ["Ti clusters on bare α-Al₂O₃(0001), by the number of atoms", "Clusters of 6 atoms on bare α-Al₂O₃(0001), by the metal", "Clusters of 6 Ti atoms, by the substrate"], "slab": "The slab was cut from the bulk crystal, with 4 Al–O₃–Al layers, of which the lowest is held. Its back is bare and relaxed. Its cell has 140 atoms.", "method": "Plane-wave PAW DFT, with a dipole correction, a 2×2 k-mesh and 0.03 eV of Gaussian smearing, from which the energies are extrapolated to none. r²SCAN+rVV10 (cutoff 570 eV) chose the structures. PBEsol (510 eV) and rev-vdW-DF2 (510 eV) relaxed those again wherever they give a value, with no wider search. All are on r²SCAN+rVV10's lattice. HSE06+D3(BJ) (510 eV) gives single points on r²SCAN+rVV10's structures. In the DFT code each final energy had a search for lower electronic states with collinear spins, which doesn't try every magnetic order. There is no spin–orbit, zero-point or thermal term, and no vibrations were calculated. The free atom is in each method's lowest state, which needn't be the real atom's.", "search": "The learned potentials PET-MAD-S v1.6.0 and PET-OMat-S v1.0.0 (with D3) and a third one relaxed 510 random, grown and altered starts, and any that split or came within 4.3 Å of its periodic image was dropped. r²SCAN+rVV10 at 450 eV on a 1×1 k-mesh shifted off Γ began to relax 23 of their low structures, and went on with 7, of which 3 had the full settings. A potential also chose some of the relaxations' steps, but every structure here ends on DFT's own forces (at most 0.06 eV/Å, or 0.08 in the other relaxed methods).", "definitions": "A cluster is heaped if an atom sits on top of others, or stands over 1.2 Å above one and clearly further from the slab, so an upright one counts. Any other is called flat, and can be tilted, puckered or even three-dimensional. Either may be a saddle. One under which a bond of the slab has parted counts apart, as reacted. Reactions, alloying and defects weren't searched for. But for their difference, the energies are of the lower of flat and heaped, and a positive binding is a gain.", "known_errors": "This method missed our own marks against measurements. In r²SCAN+rVV10, dimers' binding on metals had a median error of 47% (0.09 eV; always guessing the measured median gives 34%), too strong in 6 of 14, with the right sign in 10 of 11 changes over 0.1 eV. Lone atoms' binding, nearly all on metals, had a median error of 26% (0.53 eV; always guessing the measured median gives 15%), too strong in 21 of 26, with the right sign in 48 of 62 changes over 0.1 eV. Whether the flat cluster of six is the lower gave the observed wetting in 50 of 59 pairs, and wrongly said 'wets' in 9 and 'does not wet' in 0, while guessing that metals alone are wetted gets 50. No nitride, silica or passivated face was among these. A search of twice the effort from another seed, on 25 random pairs of this sort, ended over 0.1 eV lower for 8 of 129 structures and as much higher for 1 (by at most 1.2 eV, or 11% of that one's binding against free atoms). It found 6 forms that the first hadn't, and missed 3. With a denser mesh (and a metal one layer thicker) or a wider sheet, the binding per atom of 12 clusters of four against free atoms moved by at most 0.09 eV (2%). Heaped less flat moved by at most 0.11 eV (10% of its mean size), but for one case whose new search missed the lowest heap, by 2.0 eV.", "doubts": ["Some of these results are doubtful; see the notes after them."], "note": "Its flat form's atoms differ in height by 1.7 Å, so that form isn't a level layer.", "energies_eV": {"heaped less flat, for the whole cluster (positive if flat is lower)": {"r²SCAN+rVV10": -0.01, "PBEsol": -0.23, "rev-vdW-DF2": -0.04, "HSE06+D3(BJ)": 0.03}, "binding per atom, against lone adatoms": {"r²SCAN+rVV10": 0.65, "PBEsol": 1.14, "rev-vdW-DF2": 0.96, "HSE06+D3(BJ)": 0.48}, "binding of the last atom, against a lone adatom": {"r²SCAN+rVV10": 0.9, "PBEsol": 1.96, "rev-vdW-DF2": 1.51}, "energy per atom over the bulk metal": {"r²SCAN+rVV10": 0.85, "PBEsol": 1.07, "rev-vdW-DF2": 0.94}, "binding per atom, against free atoms": {"r²SCAN+rVV10": 4.02, "PBEsol": 4.76, "rev-vdW-DF2": 4.45, "HSE06+D3(BJ)": 3.85}, "binding against two clusters, of 4 and 2 atoms": {"r²SCAN+rVV10": 1.03, "PBEsol": 1.58, "rev-vdW-DF2": 1.55, "HSE06+D3(BJ)": 0.79}, "binding against two clusters, of 3 and 3 atoms": {"r²SCAN+rVV10": 0.71, "PBEsol": 1.81, "rev-vdW-DF2": 1.5}}, "agreement_on_the_sign": {"heaped less flat, for the whole cluster (positive if flat is lower)": "too close to tell, as a value is within 0.05 eV of zero", "binding per atom, against lone adatoms": "all 4 methods agree"}, "structures_in_r²SCAN+rVV10": {"surface_cell_ang": [[12.58, 0.0], [-6.29, 10.89]], "flat": {"shape": "three-dimensional", "raised_atoms": 0, "distances_between_neighbours_ang": [2.52, 2.6, 2.66, 2.75, 2.76, 2.79, 3.25, 3.47], "each_atom's_nearest_in_the_slab_ang": ["O 2.08, O 2.13, O 2.19", "O 2.15, O 2.21, O 2.30", "O 2.13, O 2.15, O 2.17", "O 2.15, O 2.16, O 2.19", "O 2.17, O 2.20, O 2.26", "Al 2.69"], "heights_over_the_clean_slab's_highest_atom_but_H_ang": [1.38, 1.5, 1.42, 1.46, 1.46, 3.1], "largest_move_of_a_slab_atom_but_H_ang": 0.6, "bader_charge_e": 4.71, "atoms'_Hirshfeld_moments_muB": [1.5, 1.6, -0.6, 1.4, -0.3, -1.5], "moment_of_the_cell_muB": 2.0, "highest_filled_and_lowest_empty_level_on_the_mesh_from_the_vacuum_eV": [-3.92, -3.42], "binding_within_the_cluster_lifted_off_and_frozen_eV": 8.5, "binding_of_that_frozen_cluster_to_the_slab_eV": 15.62, "distance_to_its_periodic_image_ang": 4.8, "atoms_from_its_middle_ang": ["Ti 4.37 1.87 -0.34", "Ti 1.68 1.33 -0.22", "Ti 0.70 -1.29 -0.30", "Ti -3.76 0.16 -0.26", "Ti -2.00 -1.84 -0.26", "Ti -0.98 -0.23 1.38"], "nearest_slab_atoms_ang": ["O 4.09 3.22 -1.90", "O 5.68 1.30 -1.91", "O 0.52 0.17 -1.84", "O 2.09 -1.83 -1.84", "O 1.28 2.71 -1.81", "O -4.91 -0.70 -1.86", "O -4.01 1.64 -1.82", "O -3.04 -2.90 -1.85", "O -0.47 -2.22 -1.88", "O -2.36 -0.38 -1.85", "O 3.12 0.86 -1.83", "Al -1.98 -1.86 -2.92", "Al 1.64 1.27 -2.89", "Al -1.09 0.76 -1.12", "Al 2.55 3.84 -1.16", "Al 7.02 2.32 -1.15", "Al -4.63 -2.35 -1.18", "Al 4.36 1.82 -3.22", "Al 0.74 -1.33 -3.19", "Al 3.42 -0.81 -1.16", "Al -3.81 0.22 -3.17", "Al -0.16 -3.93 -1.21"]}, "heaped": {"shape": "three-dimensional", "raised_atoms": 1, "distances_between_neighbours_ang": [2.59, 2.6, 2.63, 2.73, 2.75, 2.77, 2.98, 3.34, 3.51], "each_atom's_nearest_in_the_slab_ang": ["Al 2.53", "O 2.17, O 2.24, O 2.36", "O 2.22, O 2.23, O 2.27", "O 2.15, O 2.17, O 2.17", "O 2.13, O 2.17, O 2.19", "O 2.11, O 2.18, O 2.19"], "heights_over_the_clean_slab's_highest_atom_but_H_ang": [3.02, 1.52, 1.5, 1.43, 1.42, 1.44], "largest_move_of_a_slab_atom_but_H_ang": 0.62, "atoms'_Hirshfeld_moments_muB": [-1.2, 1.2, 0.0, 1.6, -0.2, 1.9], "moment_of_the_cell_muB": 4.0, "highest_filled_and_lowest_empty_level_on_the_mesh_from_the_vacuum_eV": [-3.83, -3.41], "binding_within_the_cluster_lifted_off_and_frozen_eV": 9.39, "binding_of_that_frozen_cluster_to_the_slab_eV": 14.74, "distance_to_its_periodic_image_ang": 7.3, "atoms_from_its_middle_ang": ["Ti -0.05 -0.12 1.30", "Ti 2.32 0.87 -0.20", "Ti -1.26 -2.03 -0.22", "Ti -2.98 -0.09 -0.29", "Ti 1.45 -1.58 -0.30", "Ti 0.51 2.96 -0.29"], "nearest_slab_atoms_ang": ["O -0.57 2.10 -1.89", "O 2.78 -2.11 -1.89", "O -1.63 -0.61 -1.89", "O -4.18 -0.97 -1.86", "O 3.75 0.56 -1.81", "O -3.28 1.40 -1.84", "O 1.22 -0.11 -1.89", "O 1.92 2.48 -1.87", "O 0.30 4.50 -1.83", "O 0.23 -2.48 -1.88", "O -2.34 -3.13 -1.83", "Al -0.35 0.47 -1.14", "Al -1.27 -2.13 -2.91", "Al 2.33 0.99 -2.90", "Al 4.08 -1.09 -1.14", "Al -3.92 -2.61 -1.15", "Al -3.06 -0.06 -3.16", "Al 0.52 -4.17 -1.15", "Al 0.54 3.08 -3.17", "Al 1.45 -1.61 -3.20", "Al 3.20 3.61 -1.17", "Al -1.28 5.14 -1.27"]}}, "states_in_HSE06+D3(BJ)": {"flat": {"moment_of_the_cell_muB": 2.0, "highest_filled_and_lowest_empty_level_on_the_mesh_from_the_vacuum_eV": [-4.12, -2.93]}, "heaped": {"moment_of_the_cell_muB": 4.0, "highest_filled_and_lowest_empty_level_on_the_mesh_from_the_vacuum_eV": [-4.04, -2.91]}, "clean slab": {"band_edges_from_the_vacuum_on_a_3x3_mesh_through_Gamma_eV": [-7.36, -1.19]}, "D3's_part_of_heaped_less_flat_which_can_jump_with_coordination_eV": -0.08}, "lone_adatom": {"binding_against_the_free_atom_eV": {"r²SCAN+rVV10": 3.37, "PBEsol": 3.62, "rev-vdW-DF2": 3.48, "HSE06+D3(BJ)": 3.37}, "in_r²SCAN+rVV10": {"each_atom's_nearest_in_the_slab_ang": ["O 2.09, O 2.10, O 2.13"], "heights_over_the_clean_slab's_highest_atom_but_H_ang": [1.34], "largest_move_of_a_slab_atom_but_H_ang": 0.63, "bader_charge_e": 1.13, "atoms'_Hirshfeld_moments_muB": [1.8], "moment_of_the_cell_muB": 2.0, "highest_filled_and_lowest_empty_level_on_the_mesh_from_the_vacuum_eV": [-3.88, -2.63]}}, "free_atom's_unpaired_electrons": {"r²SCAN+rVV10": 4.0, "PBEsol": 4.0, "rev-vdW-DF2": 3.5, "HSE06+D3(BJ)": 2.0}, "bulk_metal_cohesive_energy_eV": {"r²SCAN+rVV10": 4.88, "PBEsol": 5.82, "rev-vdW-DF2": 5.38}, "clean_slab_in_r²SCAN+rVV10": {"band_edges_from_the_vacuum_on_a_3x3_mesh_through_Gamma_eV": [-6.64, -1.28]}, "other_runs": "Those of the lone adatom, the clean slab and the other references are in this pair's record of two atoms, and each smaller cluster's in its own.", "notes_on_the_results": {"doubts": ["The program questioned the state or energy of the flat cluster in HSE06+D3(BJ) (unconfirmed_state) and the heaped cluster in r²SCAN+rVV10 (unconfirmed_state)."]}, "run_times": ["relaxations with a learned potential, and not DFT, 5 runs (146 atoms): 1 to 30 s each on one shared H100.", "search for a cluster's structures on the learned potential PET-MAD-S v1.6.0 (146 atoms): 1,175 s on 8 vCPUs (AMD EPYC).", "search for a cluster's structures on the learned potential PET-OMat-S v1.0.0 (146 atoms): 1,083 s on 8 vCPUs (AMD EPYC).", "r²SCAN+rVV10 points of a first look at a cluster, in the DFT code, 11 runs (146 atoms): 193 to 459 s each on 8 vCPUs (AMD EPYC).", "r²SCAN+rVV10 points of a first look at a cluster (first steps chosen on PET-MAD-S v1.6.0, corrected to them), in the DFT code, 6 runs (146 atoms): 268 to 717 s each on 8 vCPUs (AMD EPYC).", "r²SCAN+rVV10 points of a first look at a cluster (first steps chosen on PET-OMat-S v1.0.0, corrected to them), in the DFT code, 6 runs (146 atoms): 229 to 320 s each on 8 vCPUs (AMD EPYC).", "r²SCAN+rVV10 points that relax a cluster (first steps chosen on PET-OMat-S v1.0.0, corrected to them), in the DFT code, 3 runs (146 atoms): 227 to 547 s each on 8 vCPUs (Intel Xeon).", "r²SCAN+rVV10 points that relax a cluster, in the DFT code, 3 runs (146 atoms): 514 to 699 s each on 8 vCPUs (AMD EPYC, Intel Xeon).", "r²SCAN+rVV10 points that relax a cluster (first steps chosen on PET-MAD-S v1.6.0, corrected to them), in the DFT code (146 atoms): 317 s on 8 vCPUs (Intel Xeon).", "r²SCAN+rVV10 points that relax a cluster, with the search for lower states (first steps chosen on PET-OMat-S v1.0.0, corrected to them), in the DFT code, 2 runs (146 atoms): 3,794 to 7,841 s each on 16 vCPUs (AMD EPYC, Intel Xeon).", "r²SCAN+rVV10 points that relax a cluster, with the search for lower states (first steps chosen on PET-MAD-S v1.6.0, corrected to them), in the DFT code (146 atoms): 1,892 s on 16 vCPUs (AMD EPYC).", "PBEsol points that relax a cluster, with the search for lower states (first steps chosen on PET-OMat-S v1.0.0, corrected to them), in the DFT code, 2 runs (146 atoms): 443 to 2,732 s each on 16 vCPUs (AMD EPYC, Intel Xeon).", "rev-vdW-DF2 points that relax a cluster, with the search for lower states (first steps chosen on PET-OMat-S v1.0.0, corrected to them), in the DFT code, 2 runs (146 atoms): 694 to 2,806 s each on 16 vCPUs (Intel Xeon).", "HSE06+D3(BJ) single point of a cluster on its slab, with the search for lower states, in the DFT code, 2 runs (146 atoms): 283 to 320 s each on one H200.", "r²SCAN+rVV10 single points of a cluster lifted off its slab, with the search for lower states, in the DFT code, 2 runs (6 atoms): 1,116 to 1,825 s each on 8 vCPUs (AMD EPYC)."]}